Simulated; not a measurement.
{"material": "P-4m2 CdZnTe₂(100) [zincblende (110)] on P2₁/c Ag₂SiS₃(001)", "family": "junctions of semiconductors and insulators", "design": {"substrate": "Ag2SiS3", "film": "CdZnTe2", "fit": 1}, "method": "One abrupt interface between two stoichiometric slabs in vacuum, at 0 K, with the film strained to the substrate. Indices are on the axes of each space group's standard setting. Each crystal was relaxed beforehand in r²SCAN+rVV10 in VASP. The learned potential PET-MAD ranked its faces and endings, and with D3 chose the arrangement, and but for magnetic metals and some other magnets set the film's thinning and inner displacements and each slab's far face, which DFT holds as they are. r²SCAN+rVV10 in our DFT code (PAW, 480 eV, dipole correction) relaxed up to 6 Å on each side of the interface, and the same atoms of each slab alone, for up to three pairs of endings. The values are those of the pair with the highest work of separation less the cost of its two cuts, which is the potential's less what the bare slabs gain in DFT. Band edges are those of the unstrained bulk crystals in HSE06, plus any spin–orbit shift from r²SCAN in VASP, lined up by the atoms' potentials in each slab's middle, and followed to the interface along any field there.", "check_against_measurements": {"summary": "The valence offsets were compared with published measurements on 103 pairs, whatever face was measured, and the conduction offsets on 40, many of them derived from measured gaps. They were 0.91 and 0.93 eV off (root mean square). Half of the valence offsets were within 0.38 eV, but 19 missed by over 1 eV, and the worst by 3.9 eV. Sorted afterwards, those with a face that is said to be made neutral by a partly filled plane, or with a warning of a field, did no better than predicting no change, and those with a gap of over 6 eV were about 1.2 eV off. The work and the dipole are unchecked. About a fifth of the library was added after this comparison: most of its magnets, ordered alloys and semimetals, every crystal of over 24 atoms, and those with Pr, Nd or a noble gas.", "properties": {"valence offset": {"bar": "missed, with a mean error in a change of 0.92 eV, against a bar of 0.35 and 1.76 for predicting no change", "least_change_taken_as_resolved": "0.95 eV"}, "conduction offset": {"bar": "missed, with a mean error in a change of 0.70 eV, against a bar of 0.35 and 1.42 for predicting no change", "least_change_taken_as_resolved": "0.95 eV"}}}, "warnings": ["Under this face, CdZnTe₂'s ordered cell has planes with unlike shares of Cd and Zn, where a random alloy's are alike. So its bare levels and the values belong to this ordering and ending, and needn't be the alloy's.", "CdZnTe₂ is a small ordered cell, which stands for a crystal whose mixed atoms are usually disordered. Its gap and band edges may differ from a random one's by a few tenths of an eV.", "Nothing tests how far the two crystals would react in time, or whether this interface could be grown. Other faces, endings or oxygen contents can give very different values."], "caution": "Some of these results are doubtful; see the notes after them.", "substrate": {"formula": "Ag2SiS3", "space_group": "P2_1/c", "lattice_lengths_A": [6.587, 6.612, 13.043], "face": "(001)", "cells_in_the_ending": 1, "outer_planes_before_relaxing": "Ag, S₂ at 1.2 Å, Ag at 1.7 Å, Si₂S at 2.8 Å (the cut goes through a plane of Ag₂, and leaves it partly filled, with Ag)", "on_the_relaxed_bare_face": "each element's outermost atom lies at a depth of 0.0 Å for Ag, 0.1 Å for S and 2.0 Å for Si", "hse06_gap_eV": 2.51, "r2scan_rvv10_gap_without_spin_orbit_coupling_eV": 1.82, "spin_orbit_coupling_included": true, "bare_ionisation_energy_eV": 6.12, "bare_electron_affinity_eV": 3.62}, "film": {"formula": "CdZnTe2", "space_group": "P-4m2", "lattice_lengths_A": [4.431, 4.431, 6.381], "face": "(100)", "cells_in_the_ending": 1, "outer_planes_before_relaxing": "CdTe, ZnTe at 2.2 Å", "on_the_relaxed_bare_face": "each element's outermost atom lies at a depth of 0.0 Å for Te, 0.7 Å for Cd and 2.2 Å for Zn", "note": "The lattice lengths are the unstrained crystal's, and the bare levels the strained film's.", "hse06_gap_eV": 1.53, "r2scan_rvv10_gap_without_spin_orbit_coupling_eV": 1.36, "spin_orbit_coupling_included": true, "bare_ionisation_energy_eV": 5.33, "bare_electron_affinity_eV": 3.8}, "fit": "3 cells of CdZnTe₂(100) on 2 of Ag₂SiS₃(001), with [001] along [100], in 87.1 Å² and 156 atoms; the film is strained by +3.2% and −0.5% in the plane and −1.3% along its normal", "values": {"valence_offset_eV": 1.08, "conduction_offset_eV": 0.11, "work_of_separation_J_per_m2": 0.34, "shortest_distance_across_A": 2.66, "interface_dipole_eV": 0.29, "alignment": "between types I and II, as the two conduction edges are nearly level"}, "standard_errors": {"work_of_separation_J_per_m2": 0.02, "valence_offset_eV": 0.31, "conduction_offset_eV": 0.31, "interface_dipole_eV": 0.27, "shortest_distance_across_A": 0.13}, "definitions": {"valence_offset_eV": "The film's valence edge less the substrate's.", "conduction_offset_eV": "The film's conduction edge less the substrate's.", "work_of_separation_J_per_m2": "The energy to part the interface into two relaxed slabs, with the film still strained.", "shortest_distance_across_A": "The shortest distance between an atom of the substrate and one of the film.", "interface_dipole_eV": "How far joining raises the film's levels against the substrate's, from where a common vacuum level puts them.", "standard_errors": "Rough allowances for tied endings, a field in a slab, charge in r²SCAN's bands or a semimetal's gap on the k-mesh. They aren't statistical, and leave out the method's own error."}, "search": ["the learned potential PET-MAD, with D3's dispersion, relaxed 64 placings of 4 pairs of endings, and has a work of separation of 0.32 J/m² for this one", "Ag₂SiS₃ ends, before relaxing and in one cell of its face, in Ag, S₂ at 1.2 Å, Ag at 1.7 Å, Si₂S at 2.8 Å (the cut goes through a plane of Ag₂, and leaves it partly filled, with Ag)", "CdZnTe₂ ends, before relaxing and in one cell of its face, in CdTe, ZnTe at 2.2 Å", "CdZnTe₂'s indices are on its ordered cell's axes, and its (100) is the (110) face of its parent zincblende"], "other_endings": ["in the same DFT with CdZnTe₂ ending in ZnTe, CdTe at 2.2 Å, which ranks 0.04 J/m² behind: valence offset +0.46 eV, conduction offset −0.52 eV, dipole −0.24 eV and work of separation 0.30 J/m², with a bare ionisation energy of 5.43 eV for CdZnTe₂ and Zn–S nearest across (its joined cell's furthest atom, of S, moved 1.19 Å)", "in the same DFT with Ag₂SiS₃ ending in Ag, S₂ at 1.1 Å, Ag at 1.6 Å, Si₂S at 2.8 Å (the cut goes through a plane of Ag₂, and leaves it partly filled, with Ag), which ranks 0.07 J/m² behind: valence offset +0.20 eV, conduction offset −0.78 eV, dipole −0.60 eV and work of separation 0.27 J/m², with a bare ionisation energy of 6.14 eV for Ag₂SiS₃ and Te–Ag nearest across (its joined cell's furthest atom, of Cd, moved 0.66 Å)", "another pair of endings ties with the first, in this ranking or in the potential's alone, so its values could have come first"], "bonding": "shortest distance across 2.66 Å (Cd–S, the film's atom first); contacts within 1.17 times their covalent radii and 0.7 Å of both atoms' shortest: Cd–S 3.4 per nm² at 2.66–2.74 Å, Te–Ag 3.4 per nm² at 2.68–2.80 Å", "structure": {"cell_A": [[6.587, 0.0, 0.0], [0.0, 13.223, 0.0], [0.0, 0.0, 57.6]], "symbols": "Ag S S Ag S Si Si S Ag S S Ag Ag S S Ag S Si Si S Ag S S Ag Ag S S Ag S Si Si S Ag S S Ag Ag S S Ag S Si Si S Ag S S Ag Ag S S Ag S Si Si S Ag S S Ag Ag S S Ag S Si Si S Ag S S Ag Ag S S Ag S Si Si S Ag S S Ag Ag S S Ag S Si Si S Ag S S Ag Zn Te Cd Te Zn Te Cd Te Zn Te Cd Te Zn Te Cd Te Zn Te Cd Te Zn Te Cd Te Zn Te Cd Te Zn Te Cd Te Zn Te Cd Te Zn Te Cd Te Zn Te Cd Te Zn Te Cd Te Zn Te Cd Te Zn Te Cd Te Zn Te Cd Te", "substrate_atoms": 96, "positions_from_the_learned_potential_A": [[1.05, 6.54, 7.09], [6.02, 1.67, 7.16], [2.57, 4.67, 7.31], [0.33, 3.82, 8.09], [3.08, 1.17, 8.87], [5.25, 1.03, 9.0], [3.2, 5.61, 9.07], [5.35, 5.49, 9.32], [1.73, 2.57, 10.46], [5.89, 2.0, 10.75], [2.25, 4.99, 10.85], [4.2, 3.53, 11.95], [0.81, 0.22, 11.98], [2.74, 1.68, 13.07], [5.68, 5.32, 13.12], [3.27, 5.88, 13.6], [6.18, 2.18, 14.57], [1.76, 2.28, 14.82], [6.29, 4.33, 14.86], [1.87, 4.44, 15.12], [4.78, 0.73, 16.08], [2.37, 1.29, 16.56], [5.31, 4.94, 16.61], [0.66, 6.39, 17.71], [3.86, 3.08, 17.74], [5.79, 1.63, 18.84], [2.14, 4.6, 18.89], [6.32, 4.04, 19.37], [2.65, 1.13, 20.33], [4.81, 1.03, 20.59], [2.76, 5.59, 20.63], [4.92, 5.48, 20.89], [1.24, 2.57, 21.85], [5.42, 2.01, 22.33], [1.77, 4.98, 22.38], [3.71, 3.53, 23.47], [0.32, 0.22, 23.51], [2.23, 1.78, 24.83], [5.07, 5.43, 24.49], [2.62, 5.92, 25.33], [5.6, 2.19, 25.91], [1.07, 2.42, 26.49], [5.49, 4.36, 26.22], [0.98, 4.56, 26.82], [3.85, 0.87, 27.08], [1.69, 1.47, 28.29], [4.06, 4.86, 27.63], [3.69, 2.93, 29.13], [1.05, 13.15, 7.09], [6.02, 8.28, 7.16], [2.57, 11.28, 7.31], [0.33, 10.43, 8.09], [3.08, 7.78, 8.87], [5.25, 7.65, 9.0], [3.2, 12.22, 9.07], [5.35, 12.1, 9.32], [1.73, 9.19, 10.46], [5.89, 8.62, 10.75], [2.25, 11.6, 10.85], [4.2, 10.14, 11.95], [0.81, 6.83, 11.98], [2.74, 8.29, 13.07], [5.68, 11.93, 13.12], [3.27, 12.49, 13.6], [6.18, 8.79, 14.57], [1.76, 8.89, 14.82], [6.29, 10.94, 14.86], [1.87, 11.05, 15.12], [4.78, 7.34, 16.08], [2.37, 7.91, 16.56], [5.31, 11.55, 16.61], [0.66, 13.0, 17.71], [3.86, 9.69, 17.74], [5.79, 8.24, 18.84], [2.14, 11.21, 18.89], [6.32, 10.65, 19.37], [2.65, 7.74, 20.33], [4.81, 7.64, 20.59], [2.76, 12.2, 20.63], [4.92, 12.09, 20.89], [1.24, 9.19, 21.85], [5.42, 8.62, 22.33], [1.77, 11.59, 22.38], [3.71, 10.14, 23.47], [0.32, 6.83, 23.51], [2.29, 8.38, 24.88], [5.29, 11.79, 24.53], [2.82, 12.51, 24.88], [5.85, 8.86, 26.53], [1.42, 9.11, 26.64], [5.85, 11.04, 26.39], [1.4, 11.29, 26.73], [4.71, 7.25, 28.24], [2.28, 8.32, 28.42], [4.71, 11.94, 27.9], [4.04, 9.8, 29.4], [3.81, 10.66, 49.72], [2.66, 8.46, 50.51], [1.01, 8.46, 48.23], [5.81, 10.66, 48.07], [4.23, 10.65, 45.94], [2.72, 8.45, 45.94], [0.93, 8.44, 43.76], [5.74, 10.65, 43.75], [4.23, 10.65, 41.57], [2.72, 8.45, 41.57], [0.93, 8.44, 39.38], [5.74, 10.65, 39.38], [4.23, 10.65, 37.2], [2.72, 8.45, 37.2], [0.96, 8.48, 34.97], [5.78, 10.69, 35.1], [4.22, 10.87, 32.97], [2.88, 8.53, 32.87], [1.07, 8.44, 30.76], [6.05, 10.68, 31.03], [3.81, 1.85, 49.72], [2.66, 12.87, 50.51], [1.01, 12.86, 48.23], [5.81, 1.84, 48.07], [4.23, 1.83, 45.94], [2.72, 12.85, 45.94], [0.93, 12.85, 43.76], [5.74, 1.83, 43.75], [4.23, 1.83, 41.57], [2.72, 12.85, 41.57], [0.93, 12.85, 39.38], [5.74, 1.83, 39.38], [4.23, 1.83, 37.2], [2.72, 12.85, 37.2], [1.03, 12.86, 34.9], [5.77, 1.82, 35.05], [4.09, 1.7, 33.01], [2.57, 12.86, 32.56], [0.01, 12.95, 29.48], [5.52, 1.91, 30.81], [3.81, 6.26, 49.72], [2.66, 4.05, 50.51], [1.01, 4.05, 48.23], [5.81, 6.25, 48.07], [4.23, 6.24, 45.94], [2.72, 4.04, 45.94], [0.93, 4.04, 43.76], [5.74, 6.24, 43.75], [4.23, 6.24, 41.57], [2.72, 4.04, 41.57], [0.93, 4.04, 39.38], [5.74, 6.24, 39.38], [4.23, 6.24, 37.2], [2.72, 4.04, 37.2], [0.95, 4.04, 34.99], [5.79, 6.25, 35.04], [4.32, 6.32, 32.85], [2.79, 4.09, 32.81], [0.65, 4.04, 31.05], [5.82, 6.39, 30.67]], "relaxed_positions_A": [[1.05, 6.54, 7.09], [6.02, 1.67, 7.16], [2.57, 4.67, 7.31], [0.33, 3.82, 8.09], [3.08, 1.17, 8.87], [5.25, 1.03, 9.0], [3.2, 5.61, 9.07], [5.35, 5.49, 9.32], [1.73, 2.57, 10.46], [5.89, 2.0, 10.75], [2.25, 4.99, 10.85], [4.2, 3.53, 11.95], [0.81, 0.22, 11.98], [2.74, 1.68, 13.07], [5.68, 5.32, 13.12], [3.27, 5.88, 13.6], [6.18, 2.18, 14.57], [1.76, 2.28, 14.82], [6.29, 4.33, 14.86], [1.87, 4.44, 15.12], [4.78, 0.73, 16.08], [2.37, 1.29, 16.56], [5.31, 4.94, 16.61], [0.66, 6.39, 17.71], [3.86, 3.08, 17.74], [5.79, 1.63, 18.84], [2.14, 4.6, 18.89], [6.32, 4.04, 19.37], [2.65, 1.13, 20.33], [4.81, 1.03, 20.59], [2.76, 5.59, 20.63], [4.92, 5.48, 20.89], [1.24, 2.57, 21.85], [5.42, 2.01, 22.33], [1.77, 4.98, 22.38], [3.71, 3.53, 23.47], [0.32, 0.22, 23.51], [2.2, 1.79, 24.78], [5.06, 5.42, 24.48], [2.63, 5.95, 25.35], [5.59, 2.19, 25.91], [1.07, 2.42, 26.47], [5.47, 4.36, 26.22], [0.97, 4.57, 26.8], [3.86, 0.89, 27.13], [1.68, 1.48, 28.27], [4.05, 4.87, 27.64], [3.67, 2.93, 29.16], [1.05, 13.15, 7.09], [6.02, 8.28, 7.16], [2.57, 11.28, 7.31], [0.33, 10.43, 8.09], [3.08, 7.78, 8.87], [5.25, 7.65, 9.0], [3.2, 12.22, 9.07], [5.35, 12.1, 9.32], [1.73, 9.19, 10.46], [5.89, 8.62, 10.75], [2.25, 11.6, 10.85], [4.2, 10.14, 11.95], [0.81, 6.83, 11.98], [2.74, 8.29, 13.07], [5.68, 11.93, 13.12], [3.27, 12.49, 13.6], [6.18, 8.79, 14.57], [1.76, 8.89, 14.82], [6.29, 10.94, 14.86], [1.87, 11.05, 15.12], [4.78, 7.34, 16.08], [2.37, 7.91, 16.56], [5.31, 11.55, 16.61], [0.66, 13.0, 17.71], [3.86, 9.69, 17.74], [5.79, 8.24, 18.84], [2.14, 11.21, 18.89], [6.32, 10.65, 19.37], [2.65, 7.74, 20.33], [4.81, 7.64, 20.59], [2.76, 12.2, 20.63], [4.92, 12.09, 20.89], [1.24, 9.19, 21.85], [5.42, 8.62, 22.33], [1.77, 11.59, 22.38], [3.71, 10.14, 23.47], [0.32, 6.83, 23.51], [2.26, 8.39, 24.83], [5.28, 11.8, 24.51], [2.82, 12.53, 24.91], [5.85, 8.86, 26.51], [1.42, 9.11, 26.62], [5.84, 11.05, 26.38], [1.39, 11.29, 26.72], [4.73, 7.25, 28.26], [2.27, 8.29, 28.38], [4.7, 11.93, 27.89], [4.03, 9.78, 29.36], [3.82, 10.68, 49.72], [2.67, 8.48, 50.51], [1.02, 8.47, 48.23], [5.82, 10.68, 48.07], [4.23, 10.67, 45.94], [2.73, 8.46, 45.94], [0.94, 8.46, 43.76], [5.75, 10.66, 43.75], [4.23, 10.67, 41.57], [2.73, 8.46, 41.57], [0.94, 8.46, 39.38], [5.75, 10.66, 39.38], [4.23, 10.67, 37.2], [2.73, 8.46, 37.2], [0.97, 8.48, 34.98], [5.81, 10.7, 35.1], [4.23, 10.88, 33.01], [2.9, 8.52, 32.88], [1.11, 8.44, 30.77], [6.01, 10.63, 31.01], [3.82, 1.86, 49.72], [2.67, 12.88, 50.51], [1.02, 12.88, 48.23], [5.82, 1.86, 48.07], [4.23, 1.85, 45.94], [2.73, 12.87, 45.94], [0.94, 12.87, 43.76], [5.75, 1.85, 43.75], [4.23, 1.85, 41.57], [2.73, 12.87, 41.57], [0.94, 12.87, 39.38], [5.75, 1.85, 39.38], [4.23, 1.85, 37.2], [2.73, 12.87, 37.2], [1.05, 12.87, 34.9], [5.79, 1.83, 35.05], [4.12, 1.68, 33.02], [2.58, 12.86, 32.55], [0.03, 12.91, 29.53], [5.53, 1.91, 30.8], [3.82, 6.27, 49.72], [2.67, 4.07, 50.51], [1.02, 4.06, 48.23], [5.82, 6.27, 48.07], [4.23, 6.26, 45.94], [2.73, 4.05, 45.94], [0.94, 4.05, 43.76], [5.75, 6.26, 43.75], [4.23, 6.26, 41.57], [2.73, 4.05, 41.57], [0.94, 4.05, 39.38], [5.75, 6.26, 39.38], [4.23, 6.26, 37.2], [2.73, 4.05, 37.2], [0.97, 4.04, 34.99], [5.81, 6.25, 35.04], [4.35, 6.32, 32.84], [2.81, 4.08, 32.79], [0.7, 4.02, 31.01], [5.86, 6.37, 30.66]], "largest_force_eV_per_A": 0.059}, "notes_on_the_results": {"warnings": ["Ag₂SiS₃'s bare levels, and so the dipole, are those of its partly filled plane, and may be far from a real surface's. So may the line-up, where the crystals hardly bond.", "The joined cell has rearranged, moving an atom of Cd in CdZnTe₂ by 1.4 Å, and another search could end elsewhere."]}, "run_times": ["structure search with the learned potential PET-MAD and D3 (156 atoms): 365 s on 16 vCPUs (AMD EPYC).", "r²SCAN+rVV10 potentials and edges of a bulk crystal in our DFT code, 2 runs (4 to 24 atoms): 5 to 13 s each on 16 vCPUs (AMD EPYC).", "HSE06 band edges of a bulk crystal in our DFT code (24 atoms): 30 s on 60 vCPUs (AMD EPYC).", "HSE06 band edges of a bulk crystal in our DFT code (4 atoms): 8 s on 16 vCPUs (AMD EPYC).", "r²SCAN+rVV10 relaxation of a slab in our DFT code, 7 runs (60 to 156 atoms): 65 to 1,183 s each on 16 vCPUs (AMD EPYC, Intel Xeon).", "r²SCAN+rVV10 single point of a slab in our DFT code, 7 runs (60 to 156 atoms): 60 to 353 s each on 16 vCPUs (AMD EPYC, Intel Xeon)."]}